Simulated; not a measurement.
{"formula": "Ti6Rh2N", "space_group": "P2_1/c", "property": "plasma frequency and Fermi velocity", "method": {"name": "r²SCAN", "program": "The DFT code and BoltzTraP2 26.3.1", "known_error": "In our tests on 28 metals, its plasma frequencies missed the measured ones by 13% in the median and were mostly too high, most of all in the magnets Fe and FeSn, at 1.7 and 2.6 times the measured."}, "notes": ["BoltzTraP2 interpolated the bands from 11808 irreducible k-points. The sums over the Fermi surface are at 300 K, without spin–orbit coupling. The plasma frequency is Drude's, unscreened. All electrons are taken to have one mean free path λ, which isn't calculated. Correlations that make electrons heavier are left out."], "caution": "The crystal's structure or ground state is in some doubt; see the notes after the results.", "values": {"plasma_frequency_eV": 2.66, "rms_fermi_velocity_1e5_m_per_s": 2.15, "resistivity_times_mean_free_path_1e-16_ohm_m2": 16.2, "lowest_plasma_frequency_eV": 2.48, "highest_plasma_frequency_eV": 2.97, "resistivity_times_mean_free_path_along_best_axis_1e-16_ohm_m2": 13.3, "resistivity_times_mean_free_path_along_worst_axis_1e-16_ohm_m2": 19.2}, "structure": {"cell": {"a": 5.749, "b": 5.738, "c": 9.926, "beta": 125.21}, "sites": [["Ti", "4e", 0.1704, 0.0043, 0.2483], ["Ti", "4e", 0.2767, 0.739, 0.0428], ["Ti", "4e", 0.3054, 0.2338, 0.0413], ["Rh", "4e", 0.2534, 0.0073, 0.7523], ["N", "2a", 0, 0, 0]], "relaxed_in": "r²SCAN", "starting_structure": "a guess, made by putting other elements into a known structure and scaling its cell"}, "ground_state": {"method": "r²SCAN", "program": "dft", "energy_above_hull_meV_per_atom": 120, "magnetic_order": "none"}, "notes_on_the_results": {"notes": ["The plasma frequency is 2.97 eV at 5° from a, 2.51 along b and 2.48 at 5° from the normal to the ab plane, with a root mean square of 2.66. On their own k-mesh, these sums have 0.87 states per eV and atom at the Fermi level.", "The resistivity times λ is 13.3 × 10⁻¹⁶ Ω m² at 2° from a, 17.1 along b and 19.2 at 2° from the normal to the ab plane, with a harmonic mean of 16.2.", "The remaining notes are on the crystal's structure and ground state.", "The crystal's relaxation moved far from the starting structure."]}, "run_times": {"this_property": ["r²SCAN single point with band energies, 28 runs (18 atoms, 200 k-points): from 23 s (bands at 226 k-points) to 3.8 min (bands at 908 k-points) on 16 vCPUs, summing to 33 min.", "BoltzTraP2, band interpolation and Boltzmann transport, 4 runs (18 atoms, 13 bands): from 4 s (84 irreducible k-points) to 17 s (1,598 irreducible k-points) on 4 vCPUs (AMD EPYC), summing to 31 s.", "BoltzTraP2, band interpolation and Boltzmann transport, 2 runs (18 atoms, 13 bands): 46 s (4,244 irreducible k-points) and 6.9 min (11,808 irreducible k-points) on 32 vCPUs (Intel Xeon).", "Together these used 13 vCPU-hours."]}}